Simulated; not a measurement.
{"formula": "YCu2In5", "space_group": "Immm", "property": "orbital make-up of the electronic states", "method": {"name": "r²SCAN, with Löwdin's projections of the states", "program": "our DFT code", "known_error": "In our tests on 61 crystals, our DFT code and VASP agreed within 0.05 eV on a centre and 1 point on a share nine times in ten, but another choice of orbitals often changes a share by 10 to 60% of itself, and typically moves a centre by 0.1 eV, or by 0.3 for an early metal's d and 0.7 for a metal's p."}, "notes": ["Our DFT code projects the states on free atoms' orbitals, made orthogonal by Löwdin's method, and our own script averages over energy, so counts and shares are approximate.", "A shell's centre is the mean energy of the middle 80% of its filled states, over all its element's atoms, and its marks are the means around their 10% and 90% points. Its count includes its share of the bonds, so a formally empty shell has one too.", "Energies are from the Fermi level, and states are counted down to −12 eV, or −17 for Y 4d, In 5s and In 5p. A shell may have gaps between its marks, so its centre is a mean and needn't be a level. Weight in a distant band can pull a mark far out, and the centre too.", "Densities of states are of both spins, and are converged to about 5%, except beside narrow peaks and in dips. Those at the Fermi level are averaged over about 0.1 eV, so beside a steep edge they take in its tail.", "The rest of the states lies in shells that aren't named, such as most elements' outer s, or in no orbital, as between the atoms. Most metals' empty p shells aren't projected on, so their neighbours' counts and shares take in part of that weight.", "The d shell of Y is wide enough to take in part of the neighbours' states, so its weight in the filled states and at the Fermi level can be too high.", "These states are calculated without spin–orbit coupling, which would split In 5p."], "values": {"filled_shells": {"Y 4d": {"electrons_per_atom": 2.0, "centre_eV": -2.23, "lower_mark_eV": -5.9, "upper_mark_eV": -0.4}, "Cu 3d": {"electrons_per_atom": 9.7, "centre_eV": -3.76, "lower_mark_eV": -4.4, "upper_mark_eV": -3.0}, "In 5s": {"electrons_per_atom": 1.1, "centre_eV": -6.09, "lower_mark_eV": -9.7, "upper_mark_eV": -1.8}, "In 5p": {"electrons_per_atom": 2.2, "centre_eV": -3.85, "lower_mark_eV": -8.2, "upper_mark_eV": -1.0}}, "states_at_the_fermi_level_per_eV_per_atom": 0.3, "mean_states_per_eV_per_atom_in_ranges_from_the_fermi_level": {"−1.5 to 0 eV": 0.3, "−0.3 to 0 eV": 0.29, "0 to 0.3 eV": 0.28, "0 to 1.5 eV": 0.53}, "shares_at_the_fermi_level_percent": {"In 5p": 43, "Y 4d": 24, "In 5s": 17, "Cu 3d": 5, "the rest": 11}, "states_at_the_fermi_level_per_eV_per_atom_of_its_element": {"Y 4d": 0.58, "Cu 3d": 0.063, "In 5s": 0.078, "In 5p": 0.2}}, "structure": {"cell": {"a": 4.254, "b": 7.788, "c": 10.43}, "sites": [["Y", "2a", 0, 0, 0], ["Cu", "4j", 0.5, 0, 0.2429], ["In", "2d", 0.5, 0, 0.5], ["In", "8l", 0, 0.1964, 0.3493]], "relaxed_in": "r²SCAN", "starting_structure": "a guess, made by putting other elements into a known structure and scaling its cell"}, "ground_state": {"method": "r²SCAN", "program": "our DFT code", "energy_above_hull_meV_per_atom": 132, "magnetic_order": "none"}, "notes_on_the_results": {"notes": ["Within 1.5 eV of the Fermi level the density of states, per eV and atom and averaged over about 0.1 eV, is highest (0.74) at +1.35 eV. Within 1.5 eV of the Fermi level it is lowest (0.25) at −0.45 eV."]}, "run_times": {"this_property": ["Our DFT code, r²SCAN single point with density of states (8 atoms, 10×10×10 k-mesh, 18×18×18 k-mesh for the density of states): 45 s on 16 vCPUs (AMD EPYC)."]}}